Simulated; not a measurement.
{"formula": "Ca4P2Te", "space_group": "I-42d", "property": "band gap", "method": {"name": "HSE06, without phonons or spin–orbit coupling, but for the values that name the coupling", "program": "dft", "known_error": "In our tests on 150 semiconductors to which it gave 1 to 4 eV, HSE06 missed the measured gap by 0.3 eV on average, and was up to about 1 eV too narrow in ionic ones."}, "notes": ["HSE06's band edges were sought on its k-mesh, at points where the ground state's bands lie at or near their edges, and where its own levels pointed to a narrower gap. So a place that symmetry doesn't fix is usually taken from those bands, and is only rough.", "The change that spin–orbit coupling makes to the gap is from HSE06 made self-consistent with it.", "In our tests on 16 gaps under 4 eV, HSE06 with the coupling was 0.2 eV narrower than measured on average, and it can be 1 eV narrower in an ionic crystal.", "Coordinates of k are in the reciprocal axes of the conventional cell."], "structure": {"cell": {"a": 8.96, "c": 8.887}, "sites": [["Ca", "16e", 0.0725, 0.1725, 0.3199], ["P", "8d", 0.3721, 0.25, 0.125], ["Te", "4a", 0, 0, 0]], "relaxed_in": "r²SCAN+rVV10", "starting_structure": "a guess, made by putting other elements into another crystal's structure, and relaxing or resizing it with learned potentials"}, "values": {"band_gap_eV": 2.41, "gap_type": "indirect", "valence_top_at": "Γ", "conduction_bottom_at": "near k = (0.74, 0.26, 0.13)", "least_direct_gap_eV": 2.48, "least_direct_gap_at": "Γ", "band_gap_with_spin_orbit_eV": 2.34, "least_direct_gap_with_spin_orbit_eV": 2.41}, "ground_state": {"method": "r²SCAN+rVV10", "program": "dft", "energy_above_hull_meV_per_atom": 0, "band_gap_eV": 2.0, "band_gap_with_spin_orbit_eV": 1.92, "magnetic_order": "none"}, "run_times": {"this_property": ["HSE06 single point with band energies, 2 runs (14 atoms): 24 s (16 k-points, bands at 1 k-point) and 47 s (3×3×3 k-mesh, bands at 5 k-points) on 16 vCPUs (AMD EPYC).", "HSE06+SOC single point with band energies (14 atoms, 16 k-points, bands at 1 k-point): 6.9 min on 32 vCPUs (Intel Xeon).", "Together these used 4.0 vCPU-hours."]}}